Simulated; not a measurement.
{"material": "P4/nmm BiOF(001) on F-43m TaRuSb(110)", "family": "junctions of semiconductors and insulators", "design": {"substrate": "TaRuSb", "film": "BiOF", "fit": 1}, "method": "One abrupt interface between two stoichiometric slabs in vacuum, at 0 K, with the film strained to the substrate. Indices are on the axes of each space group's standard setting. Each crystal was relaxed beforehand in r²SCAN+rVV10 in VASP. The learned potential PET-MAD ranked its faces and endings, and with D3 chose the arrangement, and but for magnetic metals and some other magnets set the film's thinning and inner displacements and each slab's far face, which DFT holds as they are. r²SCAN+rVV10 in our DFT code (PAW, 480 eV, dipole correction) relaxed up to 6 Å on each side of the interface, and the same atoms of each slab alone, for up to three pairs of endings. The values are those of the pair with the highest work of separation less the cost of its two cuts, which is the potential's less what the bare slabs gain in DFT. Band edges are those of the unstrained bulk crystals in HSE06, plus any spin–orbit shift, lined up by the atoms' potentials in each slab's middle, and followed to the interface along any field there. The spin–orbit shifts of BiOF are HSE06's own, on that build. They're how far the whole zone's edges move, against the mean potential, when the coupling is turned on. The spin–orbit shifts of TaRuSb are from r²SCAN in VASP.", "check_against_measurements": {"summary": "The valence offsets were compared with published measurements on 103 pairs, whatever face was measured, and the conduction offsets on 40, many of them derived from measured gaps. They were 0.91 and 0.93 eV off (root mean square). Half of the valence offsets were within 0.38 eV, but 19 missed by over 1 eV, and the worst by 3.9 eV. Sorted afterwards, those with a face that is said to be made neutral by a partly filled plane, or with a warning of a field, did no better than predicting no change, and those with a gap of over 6 eV were about 1.2 eV off. The work and the dipole are unchecked. About a fifth of the library was added after this comparison: most of its magnets, ordered alloys and semimetals, every crystal of over 24 atoms, and those with Pr, Nd or a noble gas.", "properties": {"valence offset": {"bar": "missed, with a mean error in a change of 0.92 eV, against a bar of 0.35 and 1.76 for predicting no change", "least_change_taken_as_resolved": "0.95 eV"}, "conduction offset": {"bar": "missed, with a mean error in a change of 0.70 eV, against a bar of 0.35 and 1.42 for predicting no change", "least_change_taken_as_resolved": "0.95 eV"}}}, "known_limit": "Our DFT code often warns that a k-mesh, which is shifted off Γ, lacks the crystal's symmetry. For 107 bulk crystals with that warning, the HSE06 gaps were within 0.1 eV of VASP's. Its effect on the slabs is untested.", "warnings": ["Nothing tests how far the two crystals would react in time, or whether this interface could be grown. Other faces, endings or oxygen contents can give very different values."], "caution": "Some of these results are doubtful; see the notes after them.", "substrate": {"formula": "TaRuSb", "space_group": "F-43m", "lattice_lengths_A": [6.141, 6.141, 6.141], "face": "(110)", "cells_in_the_ending": 1, "outer_planes_before_relaxing": "TaRuSb, TaRuSb at 2.2 Å", "on_the_relaxed_bare_face": "each element's outermost atom lies at a depth of 0.0 Å for Sb, 0.4 Å for Ru and 0.4 Å for Ta", "hse06_gap_eV": 1.25, "r2scan_rvv10_gap_without_spin_orbit_coupling_eV": 0.86, "spin_orbit_coupling_included": true, "bare_ionisation_energy_eV": 4.77, "bare_electron_affinity_eV": 3.52}, "film": {"formula": "BiOF", "space_group": "P4/nmm", "lattice_lengths_A": [3.729, 3.729, 6.179], "face": "(001)", "cells_in_the_ending": 1, "outer_planes_before_relaxing": "F, Bi at 0.8 Å, O₂ at 2.1 Å", "on_the_relaxed_bare_face": "each element's outermost atom lies at a depth of 0.0 Å for F, 0.8 Å for Bi and 2.1 Å for O", "note": "The lattice lengths are the unstrained crystal's, and the bare levels the strained film's.", "hse06_gap_eV": 4.09, "r2scan_rvv10_gap_without_spin_orbit_coupling_eV": 3.78, "spin_orbit_coupling_included": true, "bare_ionisation_energy_eV": 7.57, "bare_electron_affinity_eV": 3.48}, "fit": "6 cells of BiOF(001) on 3 of TaRuSb(110), with [100] along [1-1-2], in 80.0 Å² and 207 atoms; the film is strained by +0.8% and −4.9% in the plane and +2.5% along its normal", "values": {"valence_offset_eV": -3.7, "conduction_offset_eV": -0.86, "work_of_separation_J_per_m2": 0.98, "shortest_distance_across_A": 2.03, "interface_dipole_eV": -0.9, "alignment": "staggered (type II), with the lower conduction edge in BiOF and the higher valence edge in TaRuSb"}, "standard_errors": {}, "definitions": {"valence_offset_eV": "The film's valence edge less the substrate's.", "conduction_offset_eV": "The film's conduction edge less the substrate's.", "work_of_separation_J_per_m2": "The energy to part the interface into two relaxed slabs, with the film still strained.", "shortest_distance_across_A": "The shortest distance between an atom of the substrate and one of the film.", "interface_dipole_eV": "How far joining raises the film's levels against the substrate's, from where a common vacuum level puts them."}, "search": ["the learned potential PET-MAD, with D3's dispersion, relaxed 32 placings, and has a work of separation of 1.20 J/m² for this one", "TaRuSb ends, before relaxing and in one cell of its face, in TaRuSb, TaRuSb at 2.2 Å", "BiOF ends, before relaxing and in one cell of its face, in F, Bi at 0.8 Å, O₂ at 2.1 Å"], "other_endings": [], "bonding": "shortest distance across 2.03 Å (F–Ta, the film's atom first); contacts within 1.17 times their covalent radii and 0.7 Å of both atoms' shortest: F–Ta 3.8 per nm² at 2.03–2.09 Å, Bi–Sb 2.5 per nm² at 3.31–3.34 Å", "structure": {"cell_A": [[4.342, 6.141, 0.0], [-8.684, 6.141, 0.0], [0.0, 0.0, 56.0]], "symbols": "Ta Ru Sb Ta Ru Sb Ta Ru Sb Ta Ru Sb Ta Ru Sb Ta Ru Sb Ta Ru Sb Ta Ru Sb Ta Ru Sb Ta Ru Sb Ta Ru Sb Ta Ru Sb Ta Ru Sb Ta Ru Sb Ta Ru Sb Ta Ru Sb Ta Ru Sb Ta Ru Sb Ta Ru Sb Ta Ru Sb Ta Ru Sb Ta Ru Sb Ta Ru Sb Ta Ru Sb Ta Ru Sb Ta Ru Sb Ta Ru Sb Ta Ru Sb Ta Ru Sb Ta Ru Sb Ta Ru Sb Ta Ru Sb Ta Ru Sb F Bi O O Bi F F Bi O O Bi F F Bi O O Bi F F Bi O O Bi F F Bi O O Bi F F Bi O O Bi F F Bi O O Bi F F Bi O O Bi F F Bi O O Bi F F Bi O O Bi F F Bi O O Bi F F Bi O O Bi F F Bi O O Bi F F Bi O O Bi F F Bi O O Bi F F Bi O O Bi F F Bi O O Bi F F Bi O O Bi F", "substrate_atoms": 99, "positions_from_the_learned_potential_A": [[-4.34, 6.14, 7.69], [-6.51, 4.65, 7.69], [-4.34, 9.11, 7.38], [-2.17, 9.23, 9.66], [-4.34, 7.64, 9.73], [-2.17, 6.16, 9.78], [-4.34, 6.13, 11.92], [-6.51, 4.61, 11.91], [-4.34, 9.21, 11.87], [-2.17, 9.21, 14.06], [-4.34, 7.68, 14.06], [-2.17, 6.14, 14.06], [-4.34, 6.14, 16.23], [-6.51, 4.61, 16.23], [-4.34, 9.21, 16.23], [-2.17, 9.21, 18.4], [-4.34, 7.68, 18.4], [-2.17, 6.14, 18.4], [-4.34, 6.14, 20.57], [-2.17, 10.75, 20.57], [-4.34, 9.21, 20.57], [-2.17, 9.21, 22.74], [-4.34, 7.68, 22.74], [-2.17, 6.14, 22.74], [-4.35, 6.14, 24.9], [-6.51, 4.61, 24.91], [-4.34, 9.21, 24.91], [-2.15, 9.25, 27.1], [-4.34, 7.67, 27.07], [-2.16, 6.18, 26.99], [-4.3, 6.07, 29.14], [-6.45, 4.72, 29.2], [-4.33, 9.27, 29.22], [-4.34, 12.28, 7.69], [2.18, 4.65, 7.69], [0.0, 2.97, 7.38], [2.17, 3.09, 9.66], [-0.0, 1.5, 9.73], [-6.51, 6.16, 9.78], [-4.34, 12.27, 11.92], [2.17, 4.61, 11.91], [0.0, 3.07, 11.87], [2.17, 3.07, 14.06], [0.0, 1.54, 14.06], [-6.51, 6.14, 14.06], [-8.68, 6.14, 16.23], [2.17, 4.61, 16.23], [0.0, 3.07, 16.23], [2.17, 3.07, 18.4], [0.0, 1.54, 18.4], [-6.51, 6.14, 18.4], [0.0, 0.0, 20.57], [2.17, 4.61, 20.57], [0.0, 3.07, 20.57], [-6.51, 9.21, 22.74], [0.0, 1.54, 22.74], [-6.51, 6.14, 22.74], [-4.34, 12.28, 24.91], [2.17, 4.6, 24.91], [-0.0, 3.07, 24.9], [2.16, 3.09, 27.09], [0.01, 1.51, 27.04], [-6.52, 6.16, 27.06], [-4.35, 12.26, 29.24], [2.14, 4.7, 29.15], [-0.02, 3.0, 29.25], [0.0, 6.14, 7.69], [-2.17, 4.65, 7.69], [0.0, 9.11, 7.38], [-2.17, 3.09, 9.66], [-0.0, 7.64, 9.73], [2.17, 6.16, 9.78], [0.0, 6.13, 11.92], [-2.17, 4.61, 11.91], [0.0, 9.21, 11.87], [-2.17, 3.07, 14.06], [0.0, 7.68, 14.06], [2.17, 6.14, 14.06], [0.0, 6.14, 16.23], [-2.17, 4.61, 16.23], [-4.34, 3.07, 16.23], [-2.17, 3.07, 18.4], [0.0, 7.68, 18.4], [2.17, 6.14, 18.4], [0.0, 6.14, 20.57], [-2.17, 4.61, 20.57], [0.0, 9.21, 20.57], [-2.17, 3.07, 22.74], [0.0, 7.68, 22.74], [2.17, 6.14, 22.74], [0.01, 6.14, 24.89], [-2.17, 4.6, 24.88], [-0.01, 9.22, 24.9], [-2.19, 3.07, 27.04], [-0.01, 7.65, 27.02], [2.17, 6.17, 27.05], [-0.04, 6.02, 29.15], [-2.2, 4.61, 29.03], [0.0, 9.08, 29.28], [-6.09, 7.17, 48.62], [-5.89, 4.38, 47.8], [-7.29, 5.47, 46.43], [-4.76, 5.98, 46.5], [-6.21, 7.0, 45.15], [-5.82, 4.46, 44.27], [-6.18, 7.0, 42.32], [-5.81, 4.45, 41.47], [-7.26, 5.47, 40.11], [-4.73, 5.98, 40.17], [-6.18, 7.01, 38.81], [-5.81, 4.45, 37.95], [-6.02, 7.08, 35.92], [-5.8, 4.46, 35.18], [-7.31, 5.52, 33.76], [-4.74, 5.95, 33.74], [-6.21, 7.0, 32.48], [-6.05, 4.59, 31.57], [-3.19, 5.13, 48.62], [-3.0, 2.33, 47.8], [-4.39, 3.43, 46.43], [-1.86, 3.94, 46.5], [-3.31, 4.96, 45.15], [-2.93, 2.41, 44.27], [-3.28, 4.96, 42.32], [-2.91, 2.4, 41.47], [-4.37, 3.42, 40.11], [-1.83, 3.94, 40.17], [-3.28, 4.96, 38.81], [-2.92, 2.4, 37.95], [-3.48, 4.8, 35.94], [-2.94, 2.39, 35.2], [-4.37, 3.43, 33.8], [-1.84, 3.93, 33.9], [-3.25, 4.83, 32.46], [-2.82, 2.29, 31.89], [-0.3, 3.08, 48.62], [-0.1, 0.28, 47.8], [-1.5, 1.38, 46.43], [1.03, 1.89, 46.5], [-0.42, 2.91, 45.15], [-0.03, 0.36, 44.27], [-0.39, 2.91, 42.32], [-0.02, 0.36, 41.47], [-1.47, 1.38, 40.11], [1.06, 1.89, 40.17], [-0.39, 2.91, 38.81], [-0.02, 0.35, 37.95], [-0.29, 3.09, 35.96], [0.0, 0.35, 35.16], [-1.4, 1.34, 33.83], [1.07, 1.9, 33.9], [-0.37, 2.92, 32.56], [-0.0, 0.33, 31.28], [-3.92, 10.24, 48.62], [-3.72, 7.45, 47.8], [-5.12, 8.54, 46.43], [-2.58, 9.05, 46.5], [-4.04, 10.07, 45.15], [-3.65, 7.53, 44.27], [-4.0, 10.07, 42.32], [-3.64, 7.52, 41.47], [-5.09, 8.54, 40.11], [-2.56, 9.05, 40.17], [-4.0, 10.08, 38.81], [-3.64, 7.52, 37.95], [-4.09, 9.88, 35.95], [-3.65, 7.5, 35.07], [-5.06, 8.48, 33.73], [-2.56, 9.07, 33.84], [-4.04, 10.08, 32.51], [-4.05, 6.77, 31.02], [-1.02, 8.2, 48.62], [-0.82, 5.4, 47.8], [-2.22, 6.5, 46.43], [0.31, 7.01, 46.5], [-1.14, 8.03, 45.15], [-0.76, 5.48, 44.27], [-1.11, 8.03, 42.32], [-0.74, 5.47, 41.47], [-2.19, 6.49, 40.11], [0.34, 7.01, 40.17], [-1.11, 8.03, 38.81], [-0.75, 5.47, 37.95], [-0.97, 8.23, 35.95], [-0.74, 5.5, 35.12], [-2.19, 6.48, 33.56], [0.33, 7.03, 33.83], [-1.05, 8.13, 32.48], [-0.38, 6.09, 31.19], [1.87, 6.15, 48.62], [2.07, 3.36, 47.8], [0.67, 4.45, 46.43], [3.2, 4.96, 46.5], [1.75, 5.98, 45.15], [2.14, 3.43, 44.27], [1.79, 5.98, 42.32], [2.15, 3.43, 41.47], [0.7, 4.45, 40.11], [3.23, 4.96, 40.17], [1.78, 5.98, 38.81], [2.15, 3.42, 37.95], [1.64, 5.89, 35.95], [2.15, 3.43, 35.22], [0.66, 4.51, 33.77], [3.24, 4.95, 33.92], [1.83, 5.99, 32.5], [2.13, 3.51, 31.82]], "relaxed_positions_A": [[-4.34, 6.14, 7.69], [-6.51, 4.65, 7.69], [-4.34, 9.11, 7.38], [-2.17, 9.23, 9.66], [-4.34, 7.64, 9.73], [-2.17, 6.16, 9.78], [-4.34, 6.13, 11.92], [-6.51, 4.61, 11.91], [-4.34, 9.21, 11.87], [-2.17, 9.21, 14.06], [-4.34, 7.68, 14.06], [-2.17, 6.14, 14.06], [-4.34, 6.14, 16.23], [-6.51, 4.61, 16.23], [-4.34, 9.21, 16.23], [-2.17, 9.21, 18.4], [-4.34, 7.68, 18.4], [-2.17, 6.14, 18.4], [-4.34, 6.14, 20.57], [-2.17, 10.75, 20.57], [-4.34, 9.21, 20.57], [-2.17, 9.21, 22.74], [-4.34, 7.68, 22.74], [-2.17, 6.14, 22.74], [-4.35, 6.15, 24.91], [-6.51, 4.61, 24.92], [-4.34, 9.22, 24.91], [-2.15, 9.26, 27.12], [-4.34, 7.67, 27.08], [-2.16, 6.19, 27.01], [-4.31, 6.07, 29.16], [-6.45, 4.7, 29.2], [-4.33, 9.25, 29.25], [-4.34, 12.28, 7.69], [2.18, 4.65, 7.69], [0.0, 2.97, 7.38], [2.17, 3.09, 9.66], [-0.0, 1.5, 9.73], [-6.51, 6.16, 9.78], [-4.34, 12.27, 11.92], [2.17, 4.61, 11.91], [0.0, 3.07, 11.87], [2.17, 3.07, 14.06], [0.0, 1.54, 14.06], [-6.51, 6.14, 14.06], [-8.68, 6.14, 16.23], [2.17, 4.61, 16.23], [0.0, 3.07, 16.23], [2.17, 3.07, 18.4], [0.0, 1.54, 18.4], [-6.51, 6.14, 18.4], [0.0, 0.0, 20.57], [2.17, 4.61, 20.57], [0.0, 3.07, 20.57], [-6.51, 9.21, 22.74], [0.0, 1.54, 22.74], [-6.51, 6.14, 22.74], [-4.34, 12.28, 24.91], [2.18, 4.61, 24.92], [0.0, 3.07, 24.91], [2.17, 3.09, 27.11], [0.01, 1.52, 27.07], [-6.52, 6.17, 27.06], [-4.34, 12.29, 29.28], [2.16, 4.69, 29.2], [0.01, 3.0, 29.27], [0.0, 6.14, 7.69], [-2.17, 4.65, 7.69], [0.0, 9.11, 7.38], [-2.17, 3.09, 9.66], [-0.0, 7.64, 9.73], [2.17, 6.16, 9.78], [0.0, 6.13, 11.92], [-2.17, 4.61, 11.91], [0.0, 9.21, 11.87], [-2.17, 3.07, 14.06], [0.0, 7.68, 14.06], [2.17, 6.14, 14.06], [0.0, 6.14, 16.23], [-2.17, 4.61, 16.23], [-4.34, 3.07, 16.23], [-2.17, 3.07, 18.4], [0.0, 7.68, 18.4], [2.17, 6.14, 18.4], [0.0, 6.14, 20.57], [-2.17, 4.61, 20.57], [0.0, 9.21, 20.57], [-2.17, 3.07, 22.74], [0.0, 7.68, 22.74], [2.17, 6.14, 22.74], [0.01, 6.14, 24.9], [-2.17, 4.61, 24.89], [-0.0, 9.22, 24.9], [-2.19, 3.09, 27.09], [0.0, 7.66, 27.05], [2.18, 6.17, 27.06], [-0.03, 6.05, 29.21], [-2.19, 4.6, 29.05], [-0.0, 9.07, 29.31], [-6.09, 7.15, 48.62], [-5.89, 4.36, 47.79], [-7.29, 5.45, 46.42], [-4.76, 5.96, 46.5], [-6.21, 6.98, 45.14], [-5.83, 4.44, 44.27], [-6.18, 6.98, 42.32], [-5.81, 4.43, 41.46], [-7.26, 5.45, 40.1], [-4.73, 5.96, 40.17], [-6.18, 6.98, 38.8], [-5.82, 4.42, 37.94], [-6.09, 7.01, 35.99], [-5.84, 4.41, 35.15], [-7.28, 5.48, 33.79], [-4.73, 5.92, 33.78], [-6.21, 6.92, 32.48], [-5.91, 4.54, 31.72], [-3.19, 5.1, 48.62], [-3.0, 2.31, 47.79], [-4.39, 3.4, 46.42], [-1.86, 3.91, 46.5], [-3.32, 4.93, 45.14], [-2.93, 2.39, 44.27], [-3.28, 4.94, 42.32], [-2.92, 2.38, 41.46], [-4.37, 3.4, 40.1], [-1.84, 3.91, 40.17], [-3.28, 4.94, 38.8], [-2.92, 2.38, 37.94], [-3.37, 4.89, 35.99], [-2.93, 2.33, 35.17], [-4.38, 3.39, 33.82], [-1.84, 3.89, 33.92], [-3.28, 4.79, 32.49], [-2.84, 2.25, 31.93], [-0.3, 3.06, 48.62], [-0.1, 0.26, 47.79], [-1.5, 1.36, 46.42], [1.03, 1.87, 46.5], [-0.42, 2.89, 45.14], [-0.04, 0.34, 44.27], [-0.39, 2.89, 42.32], [-0.02, 0.33, 41.46], [-1.47, 1.35, 40.1], [1.06, 1.87, 40.17], [-0.39, 2.89, 38.8], [-0.03, 0.33, 37.94], [-0.34, 2.94, 36.02], [-0.01, 0.3, 35.17], [-1.42, 1.31, 33.84], [1.07, 1.86, 33.86], [-0.4, 2.86, 32.55], [-0.03, 0.27, 31.35], [-3.92, 10.22, 48.62], [-3.72, 7.43, 47.79], [-5.12, 8.52, 46.42], [-2.59, 9.03, 46.5], [-4.04, 10.05, 45.14], [-3.66, 7.51, 44.27], [-4.01, 10.05, 42.32], [-3.64, 7.5, 41.46], [-5.09, 8.52, 40.1], [-2.56, 9.03, 40.17], [-4.01, 10.05, 38.8], [-3.65, 7.49, 37.94], [-4.01, 9.98, 36.0], [-3.64, 7.45, 35.08], [-5.08, 8.46, 33.73], [-2.57, 9.02, 33.85], [-4.05, 10.02, 32.49], [-3.99, 6.71, 31.05], [-1.02, 8.17, 48.62], [-0.83, 5.38, 47.79], [-2.22, 6.47, 46.42], [0.31, 6.98, 46.5], [-1.15, 8.0, 45.14], [-0.76, 5.46, 44.27], [-1.11, 8.01, 42.32], [-0.75, 5.45, 41.46], [-2.2, 6.47, 40.1], [0.34, 6.98, 40.17], [-1.11, 8.01, 38.8], [-0.75, 5.45, 37.94], [-1.08, 8.07, 35.99], [-0.77, 5.46, 35.12], [-2.2, 6.44, 33.64], [0.32, 6.99, 33.84], [-1.06, 8.08, 32.47], [-0.51, 5.95, 31.24], [1.87, 6.13, 48.62], [2.07, 3.33, 47.79], [0.67, 4.43, 46.42], [3.2, 4.94, 46.5], [1.75, 5.96, 45.14], [2.13, 3.41, 44.27], [1.78, 5.96, 42.32], [2.15, 3.4, 41.46], [0.7, 4.42, 40.1], [3.23, 4.94, 40.17], [1.78, 5.96, 38.8], [2.14, 3.4, 37.94], [1.72, 5.95, 36.02], [2.14, 3.38, 35.14], [0.66, 4.45, 33.78], [3.23, 4.92, 33.91], [1.81, 5.94, 32.49], [2.18, 3.58, 31.8]], "largest_force_eV_per_A": 0.098}, "notes_on_the_results": {"warnings": ["Alone, the slab of TaRuSb has states deep in its gap, as a face that isn't fully reconstructed does. Its bare levels, the dipole and the work may therefore be far from a real surface's, and so may the line-up where the crystals hardly bond.", "The crystals have begun to react or mix, and the values include that. These atoms have lost at least half of their shortest bonds to their own crystal, and are bonded to the other: 1 F of BiOF (from Bi to Ta).", "The comparison with measurements had no search of the whole zone, and took every spin–orbit shift from r²SCAN, so it doesn't test how the edges of BiOF are found here."]}, "run_times": ["structure search with the learned potential PET-MAD and D3 (207 atoms): 701 s on 16 vCPUs (AMD EPYC).", "r²SCAN+rVV10 potentials and edges of a bulk crystal in our DFT code, 2 runs (3 to 6 atoms): 4 to 5 s each on 16 vCPUs (AMD EPYC).", "HSE06 band edges of a bulk crystal in our DFT code, 2 runs (3 to 6 atoms): 6 to 8 s each on 16 vCPUs (AMD EPYC).", "r²SCAN+rVV10 relaxation of a slab in our DFT code, 3 runs (99 to 207 atoms): 83 to 2,083 s each on 16 vCPUs (AMD EPYC, Intel Xeon).", "r²SCAN+rVV10 single point of a slab in our DFT code, 3 runs (99 to 207 atoms): 62 to 846 s each on 16 vCPUs (Intel Xeon).", "HSE06 band edges of TaRuSb, at listed points and over the zone, in our DFT code (3 atoms): 25 s on 16 vCPUs (Intel Xeon).", "HSE06 band edges of BiOF, at listed points and over the zone, in our DFT code (6 atoms): 12 s on 16 vCPUs (AMD EPYC).", "HSE06 band edges of BiOF over the zone, without and with spin–orbit coupling, each started from r²SCAN, in our DFT code (6 atoms): 38 s on 16 vCPUs (Intel Xeon)."]}